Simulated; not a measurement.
{"property": "nucleation of a metal on a surface: a small cluster, flat against heaped", "metal": "W", "atoms": 5, "substrate": "monolayer WS₂", "series": ["W clusters on monolayer WS₂, by the number of atoms", "Clusters of 5 atoms on monolayer WS₂, by the metal", "Clusters of 5 W atoms, by the substrate"], "slab": "It's one free-standing layer. Its cell has 48 atoms.", "method": "Plane-wave PAW DFT, with a dipole correction, a 2×2 k-mesh and 0.03 eV of Gaussian smearing, from which the energies are extrapolated to none. r²SCAN+rVV10 (cutoff 450 eV) chose the structures. PBEsol (420 eV) and rev-vdW-DF2 (420 eV) relaxed those again wherever they give a value, with no wider search. Each of these has its own lattice constant. In the DFT code each final energy had a search for lower electronic states with collinear spins, which doesn't try every magnetic order. There is no spin–orbit, zero-point or thermal term, and no vibrations were calculated. The free atom is in each method's lowest state, which needn't be the real atom's.", "search": "The learned potentials PET-MAD-S v1.6.0 and PET-OMat-S v1.0.0 (with D3) and a third one relaxed 470 random, grown and altered starts, and any that split or came within 4.3 Å of its periodic image was dropped. r²SCAN+rVV10 at 450 eV on a 1×1 k-mesh shifted off Γ began to relax 22 of their low structures, and went on with 6, of which 4 had the full settings. A potential also chose some of the relaxations' steps, but every structure here ends on DFT's own forces (at most 0.06 eV/Å, or 0.08 in the other relaxed methods).", "definitions": "A cluster is heaped if an atom sits on top of others, or stands over 1.2 Å above one and clearly further from the slab, so an upright one counts. Any other is called flat, and can be tilted, puckered or even three-dimensional. Either may be a saddle. One under which a bond of the slab has parted counts apart, as reacted. Reactions, alloying and defects weren't searched for. But for their difference, the energies are of the lower of flat and heaped, and a positive binding is a gain.", "known_errors": "This method missed our own marks against measurements. In r²SCAN+rVV10, dimers' binding on metals had a median error of 47% (0.09 eV; always guessing the measured median gives 34%), too strong in 6 of 14, with the right sign in 10 of 11 changes over 0.1 eV. Lone atoms' binding, nearly all on metals, had a median error of 26% (0.53 eV; always guessing the measured median gives 15%), too strong in 21 of 26, with the right sign in 48 of 62 changes over 0.1 eV. Whether the flat cluster of six is the lower gave the observed wetting in 50 of 59 pairs, and wrongly said 'wets' in 9 and 'does not wet' in 0, while guessing that metals alone are wetted gets 50. No nitride, silica or passivated face was among these. A search of twice the effort from another seed, on 25 random pairs of this sort, ended over 0.1 eV lower for 8 of 129 structures and as much higher for 1 (by at most 1.2 eV, or 11% of that one's binding against free atoms). It found 6 forms that the first hadn't, and missed 3. With a denser mesh (and a metal one layer thicker) or a wider sheet, the binding per atom of 12 clusters of four against free atoms moved by at most 0.09 eV (2%). Heaped less flat moved by at most 0.11 eV (10% of its mean size), but for one case whose new search missed the lowest heap, by 2.0 eV.", "doubts": ["Some of these results are doubtful; see the notes after them."], "energies_eV": {"heaped less flat, for the whole cluster (positive if flat is lower)": {"r²SCAN+rVV10": -2.37, "PBEsol": -2.56, "rev-vdW-DF2": -2.31}, "binding per atom, against lone adatoms": {"r²SCAN+rVV10": 3.18}, "binding of the last atom, against a lone adatom": {"r²SCAN+rVV10": 4.03}, "energy per atom over the bulk metal": {"r²SCAN+rVV10": 3.75, "PBEsol": 3.59, "rev-vdW-DF2": 3.45}, "binding per atom, against free atoms": {"r²SCAN+rVV10": 4.6, "PBEsol": 5.55, "rev-vdW-DF2": 5.28}, "binding against two clusters, of 3 and 2 atoms": {"r²SCAN+rVV10": 6.3}}, "agreement_on_the_sign": {"heaped less flat, for the whole cluster (positive if flat is lower)": "all 3 methods agree", "binding per atom, against lone adatoms": "all 3 methods agree"}, "reacted_over_the_lowest_intact_in_r²SCAN+rVV10_eV": -1.59, "structures_in_r²SCAN+rVV10": {"surface_cell_ang": [[12.68, 0.0], [6.34, 10.98]], "flat": {"shape": "planar", "raised_atoms": 0, "distances_between_neighbours_ang": [2.3, 2.3, 2.39, 2.39, 2.55, 2.63, 2.64], "each_atom's_nearest_in_the_slab_ang": ["S 2.41", "S 2.34", "S 2.47", "S 2.47", "S 2.41"], "heights_over_the_clean_slab's_highest_atom_but_H_ang": [2.35, 2.29, 2.36, 2.37, 2.35], "largest_move_of_a_slab_atom_but_H_ang": 0.06, "bader_charge_e": 1.26, "atoms'_Hirshfeld_moments_muB": [0.9, 0.2, -1.2, -1.2, 0.9], "moment_of_the_cell_muB": 0.0, "highest_filled_and_lowest_empty_level_on_the_mesh_from_the_vacuum_eV": [-4.52, -4.19], "binding_within_the_cluster_lifted_off_and_frozen_eV": 15.79, "binding_of_that_frozen_cluster_to_the_slab_eV": 4.85, "distance_to_its_periodic_image_ang": 7.9, "atoms_from_its_middle_ang": ["W 1.74 -0.47 0.01", "W -0.90 -0.52 -0.06", "W -1.84 1.68 0.02", "W 0.54 -2.43 0.02", "W 0.46 1.74 0.01"], "nearest_slab_atoms_ang": ["S -1.02 -0.59 -2.39", "S 0.60 2.17 -2.36", "S 2.19 -0.57 -2.36", "S -2.56 2.15 -2.30", "S 0.58 -3.30 -2.30"]}, "heaped": {"shape": "three-dimensional", "raised_atoms": 1, "distances_between_neighbours_ang": [2.34, 2.34, 2.38, 2.38, 2.43, 2.57, 2.57, 2.84, 2.9], "each_atom's_nearest_in_the_slab_ang": ["S 2.63", "S 2.45", "S 2.39, S 2.39, S 2.42", "S 4.19", "S 2.64"], "heights_over_the_clean_slab's_highest_atom_but_H_ang": [2.7, 2.36, 1.49, 3.89, 2.7], "largest_move_of_a_slab_atom_but_H_ang": 0.18, "bader_charge_e": 1.39, "atoms'_Hirshfeld_moments_muB": [0.6, 0.1, 0.1, 0.1, 0.6], "moment_of_the_cell_muB": 2.0, "highest_filled_and_lowest_empty_level_on_the_mesh_from_the_vacuum_eV": [-3.84, -3.42], "binding_within_the_cluster_lifted_off_and_frozen_eV": 18.86, "binding_of_that_frozen_cluster_to_the_slab_eV": 4.15, "distance_to_its_periodic_image_ang": 9.0, "atoms_from_its_middle_ang": ["W 1.07 1.49 0.07", "W 1.38 -0.80 -0.27", "W -1.01 0.59 -1.14", "W -0.68 0.40 1.26", "W -0.76 -1.67 0.07"], "nearest_slab_atoms_ang": ["S 0.64 1.62 -2.52", "S -1.08 -1.36 -2.53", "S -2.67 1.54 -2.61", "S 2.07 -1.19 -2.59", "W -1.06 0.61 -4.22"]}, "reacted": {"shape": "three-dimensional", "distances_between_neighbours_ang": [2.31, 2.36, 2.4, 2.46, 2.5, 2.54, 2.66, 2.93, 2.97], "each_atom's_nearest_in_the_slab_ang": ["S 3.42", "S 2.39", "S 2.52, S 2.54, S 2.65, W 2.72", "S 2.39, S 2.45, S 2.61", "S 2.46, S 2.67"], "heights_over_the_clean_slab's_highest_atom_but_H_ang": [3.0, 3.56, 0.81, 1.42, 1.9], "slab_bonds_parted": {"S–W": 3}, "largest_move_of_a_slab_atom_but_H_ang": 3.0, "bader_charge_e": 2.2, "atoms'_Hirshfeld_moments_muB": [0.5, 0.2, 0.3, 0.0, 0.2], "moment_of_the_cell_muB": 2.0, "highest_filled_and_lowest_empty_level_on_the_mesh_from_the_vacuum_eV": [-3.99, -3.79], "distance_to_its_periodic_image_ang": 9.8, "atoms_from_its_middle_ang": ["W -1.65 -0.46 0.86", "W 0.49 0.21 1.42", "W 1.47 0.47 -1.33", "W -0.72 1.24 -0.72", "W 0.41 -1.46 -0.23"], "nearest_slab_atoms_ang": ["S -2.54 0.79 -2.20", "S 1.19 2.27 0.41", "S -0.94 -2.02 -2.21", "S 3.82 0.80 -2.23", "S -0.93 3.43 -2.13", "S 2.18 -1.93 -2.17", "W 2.29 -0.16 -3.85", "W -0.85 -0.09 -3.67", "W 0.69 2.53 -3.70", "S 2.28 3.49 -2.21"]}}, "lone_adatom": {"binding_against_the_free_atom_eV": {"r²SCAN+rVV10": 1.42}, "in_r²SCAN+rVV10": {"each_atom's_nearest_in_the_slab_ang": ["S 2.42, S 2.42, S 2.42"], "heights_over_the_clean_slab's_highest_atom_but_H_ang": [1.55], "largest_move_of_a_slab_atom_but_H_ang": 0.1, "bader_charge_e": 0.62, "atoms'_Hirshfeld_moments_muB": [4.0], "moment_of_the_cell_muB": 6.0, "highest_filled_and_lowest_empty_level_on_the_mesh_from_the_vacuum_eV": [-4.81, -4.06]}}, "free_atom's_unpaired_electrons": {"r²SCAN+rVV10": 6.0, "PBEsol": 6.0, "rev-vdW-DF2": 6.0, "HSE06+D3(BJ)": 6.0}, "bulk_metal_cohesive_energy_eV": {"r²SCAN+rVV10": 8.35, "PBEsol": 9.14, "rev-vdW-DF2": 8.73}, "clean_slab_in_r²SCAN+rVV10": {"band_edges_from_the_vacuum_on_a_3x3_mesh_through_Gamma_eV": [-5.95, -3.98]}, "other_runs": "Those of the lone adatom, the clean slab and the other references are in this pair's record of two atoms, and each smaller cluster's in its own.", "notes_on_the_results": {"doubts": ["The lone adatom is only metastable. A separate search found one that stretches or opens a bond of the surface, and is more strongly bound by 2.62 eV in r²SCAN+rVV10 (65% of its binding).", "With 2, 3, 4 and 5 W a reacted structure lies lower in r²SCAN+rVV10, so the intact ones that the energies use are only metastable."]}, "run_times": ["relaxations with a learned potential, and not DFT, 5 runs (53 atoms): 1 to 20 s each on one shared H100.", "search for a cluster's structures on the learned potential PET-MAD-S v1.6.0 (53 atoms): 225 s on 8 vCPUs (Intel Xeon).", "search for a cluster's structures on the learned potential PET-OMat-S v1.0.0 (53 atoms): 217 s on 8 vCPUs (Intel Xeon).", "r²SCAN+rVV10 points of a first look at a cluster, in the DFT code, 12 runs (53 atoms): 145 to 1,359 s each on 8 vCPUs (AMD EPYC, Intel Xeon).", "r²SCAN+rVV10 points of a first look at a cluster (first steps chosen on PET-MAD-S v1.6.0, corrected to them), in the DFT code, 7 runs (53 atoms): 183 to 1,733 s each on 8 vCPUs (AMD EPYC, Intel Xeon).", "r²SCAN+rVV10 points of a first look at a cluster (first steps chosen on PET-OMat-S v1.0.0, corrected to them), in the DFT code, 3 runs (53 atoms): 134 to 232 s each on 8 vCPUs (AMD EPYC).", "r²SCAN+rVV10 points that relax a cluster (first steps chosen on PET-OMat-S v1.0.0, corrected to them), in the DFT code (53 atoms): 40 s on 8 vCPUs (AMD EPYC).", "r²SCAN+rVV10 points that relax a cluster, in the DFT code, 3 runs (53 atoms): 144 to 620 s each on 8 vCPUs (AMD EPYC, Intel Xeon).", "r²SCAN+rVV10 points that relax a cluster (first steps chosen on PET-MAD-S v1.6.0, corrected to them), in the DFT code, 2 runs (53 atoms): 296 to 385 s each on 8 vCPUs (AMD EPYC).", "r²SCAN+rVV10 points that relax a cluster, with the search for lower states (first steps chosen on PET-OMat-S v1.0.0, corrected to them), in the DFT code (53 atoms): 1,184 s on 16 vCPUs (Intel Xeon).", "r²SCAN+rVV10 points that relax a cluster, with the search for lower states, in the DFT code, 3 runs (53 atoms): 768 to 2,422 s each on 16 vCPUs (Intel Xeon).", "PBEsol points that relax a cluster, with the search for lower states (first steps chosen on PET-OMat-S v1.0.0, corrected to them), in the DFT code (53 atoms): 243 s on 16 vCPUs (AMD EPYC).", "rev-vdW-DF2 points that relax a cluster, with the search for lower states (first steps chosen on PET-OMat-S v1.0.0, corrected to them), in the DFT code (53 atoms): 563 s on 16 vCPUs (Intel Xeon).", "r²SCAN+rVV10 single points of a cluster lifted off its slab, with the search for lower states, in the DFT code, 2 runs (5 atoms): 261 to 294 s each on 8 vCPUs (AMD EPYC, AMD EPYC 9755).", "PBEsol points that relax a cluster, with the search for lower states, in the DFT code (53 atoms): 127 s on 16 vCPUs (AMD EPYC).", "rev-vdW-DF2 points that relax a cluster, with the search for lower states, in the DFT code (53 atoms): 197 s on 16 vCPUs (AMD EPYC)."]}